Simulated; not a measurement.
{"formula": "Ra3MgTa2O9", "space_group": "P-3m1", "property": "effective masses", "method": {"name": "r²SCAN without spin–orbit coupling or phonons, as the bare bands' conductivity masses, averaged over each edge's carriers at 300 K", "program": "The DFT code and BoltzTraP2 26.3.1", "known_error": "In our tests against HSE06 with spin–orbit coupling, r²SCAN's mean masses were 8% off for the electrons of 12 semiconductors and 13% off for the holes of nine, which were mostly too light."}, "notes": ["A carrier's mass is the harmonic mean over directions.", "The distance to the next band is the least at one k-point, among the states within 0.1 eV of the edge.", "Spin–orbit coupling on its heavy atoms can change the masses markedly.", "The remaining notes are on the crystal's structure and ground state.", "Nearly all the compounds of Ra from which the hull is built are copies of like elements' compounds, so a missing competing phase is likelier than usual.", "In a wide-gap oxide of Ti, V, Nb, Ta, Mo or W, the gap in r²SCAN is typically 0 to 15% below the measured edge of absorption, by our tests.", "With spin–orbit coupling a gap in r²SCAN is usually too narrow, so it needn't be nearer the real one than the gap without."], "caution": "Some of these results are doubtful; see the notes after them.", "values": {"electron_mass_mₑ": 1.0, "electron_masses_by_direction_mₑ": {"in the ab plane": 0.9, "along c": 1.5}, "electron_density_of_states_mass_mₑ": 1.0, "effective_density_of_conduction_states_at_300_K_per_cm3": 2.5e+19, "conduction_bottom_at": "Γ", "distance_to_the_next_conduction_band_eV": 0.12, "hole_mass_mₑ": 2.6, "hole_masses_by_direction_mₑ": {"in the ab plane": 2.6, "along c": 2.8}, "hole_density_of_states_mass_mₑ": 11, "effective_density_of_valence_states_at_300_K_per_cm3": 8.9e+20, "valence_top_at": "A", "distance_to_the_next_valence_band_eV": 0.0}, "structure": {"cell": {"a": 5.863, "c": 7.201}, "sites": [["Ra", "1a", 0, 0, 0], ["Ra", "2d", "1/3", "2/3", 0.3357], ["Mg", "1b", 0, 0, 0.5], ["Ta", "2d", "1/3", "2/3", 0.8242], ["O", "3e", 0.5, 0, 0], ["O", "6i", 0.1738, 0.8262, 0.6774]], "relaxed_in": "r²SCAN", "starting_structure": "a guess, made by putting other elements into another crystal's structure, with its cell estimated from like compounds, by learned potentials and a fit to DFT's volumes"}, "ground_state": {"method": "r²SCAN", "program": "dft", "energy_above_hull_meV_per_atom": 0, "magnetic_order": "none"}, "notes_on_the_results": {"notes": ["Three bands meet at the valence top, to within 5 meV.", "With spin–orbit coupling the valence top is at Γ, so the holes' masses may differ from these."]}, "run_times": {"this_property": ["r²SCAN single point with band energies (15 atoms, 4×4×4 k-mesh, bands at 38 k-points): 33 s on 4 vCPUs (Intel Xeon).", "r²SCAN single point with band energies, 4 runs (15 atoms, 4×4×4 k-mesh): from 27 s (bands at 256 k-points) to 31 s (bands at 320 k-points) on 16 vCPUs (Intel Xeon), summing to 1.9 min.", "BoltzTraP2, band interpolation and Boltzmann transport (15 atoms, 10 bands, 487 irreducible k-points): 6 s on 4 vCPUs (AMD EPYC).", "Together these used 33 vCPU-minutes."]}}